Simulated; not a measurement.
{"property": "local vibrational modes of a defect", "host": "wurtzite GaN", "formula": "GaN", "defect": "S on a site of N paired with Zn on a site of Ga", "symbol": "S_N–Zn_Ga", "charge": "0", "space_group_of_the_host": "P6_3mc", "series": ["Local modes of S on a site of N paired with another defect, in wurtzite GaN", "Local modes of S_N–Zn_Ga in wurtzite GaN, by charge", "Local modes of S_N–Zn_Ga(0) across hosts"], "method": "Every value is calculated by DFT, and not measured, in the plane-wave PAW program VASP 6.6.1, and is in the meta-GGA r²SCAN unless it's under another method's name. The cell has 72 sites, on the lattice of r²SCAN in our DFT code, with one mean-value k-point, a cutoff of 500 eV and the PAW files Ga_d_GW, N_GW_new, S_GW and Zn_GW. Each run began with a rough one in PBEsol. The form and spin that it starts from were the lowest at this charge in HSE06, in a search of many sites, shapes and spins in our DFT code, on an earlier build, in which this charge is stable for some Fermi levels. That leaves out states whose carrier spreads into the host's bands. Such a search misses a lower form in about 4% of cases. r²SCAN relaxed that start, and moved the light atom (S#1) by ±0.02 Å along three axes. The other force constants began as the perfect supercell's in r²SCAN, with guessed springs for new bonds. Those that a local mode needs were then calculated, by further moves along it, until at least 95% of it lay along calculated moves. That analysis is by our own code. To compare methods, the screened hybrid HSE06 and the GGAs PBEsol and RPBE were each set to relax the defect in that cell, and to move it there along the highest of those modes, up to three (only the highest of a degenerate set), allowing for a small change in their shape. All keep that one lattice. Each method's own would change its values. There is no dispersion term, spin–orbit coupling, temperature or zero-point expansion of the lattice.", "lab_check": "For modes of heavier atoms, r²SCAN passed a check against 45 measured lines in semiconductors, with none in an oxide. It found no mode for one. Its harmonic values of the rest were 2.0% off on average and 9% at worst, and its changes between defects in one host were 8% off, with the right sign in 269 of the 270 that were over 3%. HSE06 was about 2% off, and PBEsol and RPBE 3 to 4% too low. Over both H and heavier atoms, 45 isotope shifts were 4.6% off. Most of the measured lines were read in abstracts, reviews and tables, and no mode in a gap of the host's bands was among them.", "known_error": "In 95 defects in oxides, nitrides and other crystals with wide gaps, a cell of about twice this size changed local modes by 0.5% on average and 2.6% at most, but for one that relaxed otherwise. A 2×2×2 k-mesh changed those of about 120 defects by 0.2% on average and 3% at most. Harder PAW files at 950 eV changed 115 defects' modes by 0.5% on average and 7% at most. Moving every atom changed three defects' by at most 0.2%. A mode near a band's edge can count as local in one cell and not in another, and one can be missed if it's weakly localised, above all in a gap, or if it lies mostly on a displaced neighbour. Under 1,000 cm⁻¹ HSE06's values, which come from its forces, are now and then rough. ", "definitions": "A local mode here lies outside the perfect crystal's phonon bands (over 1% above their top, or in a gap and 2.5% clear of them), and has at least 30% of its kinetic energy on the light atoms and their neighbours. The defect's other atoms may have modes of their own, which are given apart, and only where they were calculated and lie over 2% above the bands. The point group is that of the atoms within about 3 Å of the defect, to 0.05 Å. Modes that it makes degenerate are given as one, at their mean, since the cell's shape and its k-points can split them, and can lower the point group too. Wavenumbers are harmonic unless they're called anharmonic, and are for each element's commonest isotope. Whether a mode shows in infrared absorption or Raman scattering isn't calculated. A light atom's force constants and own wavenumbers are with every other atom held, along its three principal axes, and aren't lines of a spectrum. Its quartiles are those of the wavenumbers among which its kinetic energy along that axis is shared once all atoms move. Inside the host's bands these are rough, since they rest mostly on the perfect crystal's force constants, and are no sharp lines. A small v is a vacancy.", "structure_in_r²SCAN": {"shape": "One S lies on a 4-fold site of N, with 3 Ga at 2.23 to 2.24 Å and 1 Zn at 2.26 Å. One Zn lies 0.34 Å from a 4-fold site of Ga, with 3 N at 1.97 Å and 1 S at 2.26 Å. Those two atoms are 2.26 Å apart.", "point_group": "Cs", "atoms_Å": {"S#1": "0.000 0.000 0.000", "Ga#2": "-0.031 -2.100 0.739", "Ga#3": "-1.836 1.021 0.740", "Ga#4": "-0.023 -0.016 -2.241", "Zn#5": "1.851 1.052 0.771"}, "largest_force_left_eV/Å": 0.008}, "electrons_in_r²SCAN": {"net_spin_μB": 0, "least_gap_within_one_spin_at_the_k_point_eV": 3.54, "energies_of_other_net_spins_above_it_unrelaxed_eV": {"2 μB": 3.51}}, "top_of_the_host's_phonon_bands_in_r²SCAN": "742 cm⁻¹, from the force constants of a perfect cell of 156 sites. Those lack the long-range field of the longest longitudinal optical waves, which may lie higher, or in a gap. Without that field a gap among the optical bands can also close, and a mode in it then isn't listed.", "local_modes": [{"r²SCAN_wavenumber_cm⁻¹": 415, "degeneracy": 1, "lies": "in the gap between the host's phonon bands, from 342 to 538 cm⁻¹", "motion": "It mainly stretches Ga#2–S#1.", "shares_of_its_kinetic_energy": {"S#1": 0.76, "Ga#2": 0.15, "Ga#4": 0.04}, "moves_for_a_longest_of_1": {"S#1": "-0.17 0.80 -0.58", "Ga#2": "-0.01 -0.28 0.11", "Ga#3": "0.08 -0.07 -0.01", "Ga#4": "0.01 -0.02 0.16"}, "changes_of_bonds_with_those_moves": {"S#1–Ga#2": 1.25, "S#1–Ga#3": -0.41, "S#1–Ga#4": -0.73}, "direction_of_S#1's_move": "55° from the c axis", "isotopes_in_r²SCAN": [{"change": "³⁴S in place of ³²S at S#1", "wavenumber_cm⁻¹": 406, "shift_cm⁻¹": -9.3}], "by_method_cm⁻¹": {"r²SCAN": 415, "HSE06": 414, "PBEsol": 403, "RPBE": 410}, "methods'_range_as_%_of_their_mean": 3.1}, {"r²SCAN_wavenumber_cm⁻¹": 415, "degeneracy": 1, "lies": "in the gap between the host's phonon bands, from 342 to 538 cm⁻¹", "shares_of_its_kinetic_energy": {"S#1": 0.76, "Ga#3": 0.14, "Ga#4": 0.07}, "moves_for_a_longest_of_1": {"S#1": "0.57 -0.39 -0.72", "Ga#3": "-0.24 0.12 0.11", "Ga#4": "-0.01 0.02 0.20"}, "changes_of_bonds_with_those_moves": {"S#1–Ga#2": -0.16, "S#1–Ga#3": 1.18, "S#1–Ga#4": -0.92}, "direction_of_S#1's_move": "44° from the c axis", "isotopes_in_r²SCAN": [{"change": "³⁴S in place of ³²S at S#1", "wavenumber_cm⁻¹": 405, "shift_cm⁻¹": -9.3}], "by_method_cm⁻¹": {"r²SCAN": 415, "HSE06": 412, "PBEsol": 402, "RPBE": 409}, "methods'_range_as_%_of_their_mean": 3.2}, {"r²SCAN_wavenumber_cm⁻¹": 382, "degeneracy": 1, "lies": "in the gap between the host's phonon bands, from 342 to 538 cm⁻¹", "shares_of_its_kinetic_energy": {"S#1": 0.73, "Zn#5": 0.07, "Ga#4": 0.06, "Ga#3": 0.05, "Ga#2": 0.05}, "moves_for_a_longest_of_1": {"S#1": "-0.80 -0.45 -0.40", "Ga#2": "0.03 0.17 -0.04", "Ga#3": "0.16 -0.06 -0.04", "Ga#4": "0.02 0.01 0.19", "Zn#5": "0.18 0.10 0.08"}, "changes_of_bonds_with_those_moves": {"S#1–Ga#2": -0.47, "S#1–Ga#3": -0.5, "S#1–Ga#4": -0.6, "S#1–Zn#5": 1.22}, "direction_of_S#1's_move": "67° from the c axis", "isotopes_in_r²SCAN": [{"change": "³⁴S in place of ³²S at S#1", "wavenumber_cm⁻¹": 374, "shift_cm⁻¹": -8.2}], "by_method_cm⁻¹": {"r²SCAN": 382, "HSE06": 382, "PBEsol": 375, "RPBE": 383}, "methods'_range_as_%_of_their_mean": 2.0}], "light_atoms_in_r²SCAN": [{"atom": "S#1", "neighbours_Å": {"Ga#2": 2.226, "Ga#3": 2.227, "Ga#4": 2.241, "Zn#5": 2.264}, "principal_axes": [{"axis": "-0.23 -0.25 0.94", "force_constant_eV/Å²": 17.8, "own_wavenumber_cm⁻¹": 389, "quartiles_cm⁻¹": [410, 410, 420]}, {"axis": "-0.51 0.85 0.10", "force_constant_eV/Å²": 17.4, "own_wavenumber_cm⁻¹": 385, "quartiles_cm⁻¹": [410, 410, 420]}, {"axis": "0.83 0.46 0.33", "force_constant_eV/Å²": 14.6, "own_wavenumber_cm⁻¹": 353, "quartiles_cm⁻¹": [380, 380, 380]}]}], "bonds_by_method_Å": {"mean from S#1 to Ga#2, Ga#3 and Ga#4": {"r²SCAN": 2.231, "HSE06": 2.234, "PBEsol": 2.234, "RPBE": 2.233}}, "host_crystal": {"primitive_cell_Å": ["3.1839 0.0000 0.0000", "-1.5920 2.7574 0.0000", "0.0000 0.0000 5.1846"], "supercell_matrices": {"72 sites": [[-2, 1, 1], [2, -1, 1], [3, 3, 1]]}}, "run_times": ["r²SCAN relaxation, force constants and local modes, in VASP, in the small cell (72 atoms): 2,345 s on 16 vCPUs (AMD EPYC).", "HSE06 relaxation and displacements, in VASP, in the small cell (72 atoms): 2,181 s on 32 vCPUs (AMD EPYC).", "PBEsol relaxation and displacements, in VASP, in the small cell (72 atoms): 517 s on 16 vCPUs (AMD EPYC).", "RPBE relaxation and displacements, in VASP, in the small cell (72 atoms): 509 s on 16 vCPUs (AMD EPYC).", "r²SCAN single point at another spin, in VASP, in the small cell (72 atoms): 275 s on 16 vCPUs (AMD EPYC)."]}